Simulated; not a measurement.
{"material": "Fm-3m SrF₂(111) on Cmce KO(111)", "family": "junctions of semiconductors and insulators", "design": {"substrate": "KO", "film": "SrF2", "fit": 1}, "method": "One abrupt interface between two stoichiometric slabs in vacuum, at 0 K, with the film strained to the substrate. Each crystal was relaxed beforehand in r²SCAN+rVV10 in VASP. The learned potential PET-MAD ranked its faces and endings, and with D3 chose the arrangement, and but for a ferromagnet set the film's thinning and inner displacements and each slab's far face, which DFT holds as they are. r²SCAN+rVV10 in our DFT code (PAW, 480 eV, dipole correction) relaxed up to 6 Å on each side of the interface, and the same atoms of each slab alone, for up to three pairs of endings. The values are those of the pair with the highest work of separation less what its two cuts cost in the potential. Band edges are those of the unstrained bulk crystals in HSE06, plus any spin–orbit shift from r²SCAN in VASP, lined up by the atoms' potentials in each slab's middle, and followed to the interface along any field there.", "check_against_measurements": {"summary": "The valence offsets were compared with published measurements on 103 pairs, whatever face was measured, and the conduction offsets on 40, many of them derived from measured gaps. They were 0.91 and 0.93 eV off (root mean square). Half of the valence offsets were within 0.38 eV, but 19 missed by over 1 eV, and the worst by 3.9 eV. Sorted afterwards, those with a face that is said to be made neutral by a partly filled plane, or with a warning of a field, did no better than predicting no change, and those with a gap of over 6 eV were about 1.2 eV off. The work and the dipole are unchecked. About a fifth of the library was added after this comparison: most of its magnets, ordered alloys and semimetals, every crystal of over 24 atoms, and those with Pr, Nd or a noble gas.", "properties": {"valence offset": {"bar": "missed, with a mean error in a change of 0.92 eV, against a bar of 0.35 and 1.76 for predicting no change", "least_change_taken_as_resolved": "0.95 eV"}, "conduction offset": {"bar": "missed, with a mean error in a change of 0.70 eV, against a bar of 0.35 and 1.42 for predicting no change", "least_change_taken_as_resolved": "0.95 eV"}}}, "known_limit": "Our DFT code often warns that a k-mesh, which is shifted off Γ, lacks the crystal's symmetry. For 107 bulk crystals with that warning, the HSE06 gaps were within 0.1 eV of VASP's. Its effect on the slabs is untested.", "warnings": ["Nothing tests whether the two crystals would react, or whether this interface could be grown. Other faces, endings or oxygen contents can give very different values."], "substrate": {"formula": "KO", "space_group": "Cmce", "lattice_lengths_A": [6.664, 6.911, 6.423], "face": "(111)", "cells_in_the_ending": 1, "outer_planes_before_relaxing": "K, KO at 0.7 Å, O₂ at 1.3 Å, KO at 1.9 Å", "hse06_gap_eV": 4.24, "spin_orbit_coupling_included": false, "bare_ionisation_energy_eV": 3.02, "bare_electron_affinity_eV": -1.21}, "film": {"formula": "SrF2", "space_group": "Fm-3m", "lattice_lengths_A": [5.774, 5.774, 5.774], "face": "(111)", "cells_in_the_ending": 1, "outer_planes_before_relaxing": "F, Sr at 0.8 Å, F at 1.7 Å", "hse06_gap_eV": 9.07, "spin_orbit_coupling_included": true, "bare_ionisation_energy_eV": 9.47, "bare_electron_affinity_eV": 0.4}, "fit": "8 cells of SrF₂(111) on 3 of KO(111), with [10-1] along [11-2], in 115.5 Å² and 264 atoms; the film is strained by +2.1% and −2.1% in the plane and +0.2% along its normal", "values": {"valence_offset_eV": -5.86, "conduction_offset_eV": -1.02, "work_of_separation_J_per_m2": 0.18, "shortest_distance_across_A": 2.64, "interface_dipole_eV": 0.59, "alignment": "staggered (type II), with the lower conduction edge in SrF₂ and the higher valence edge in KO"}, "standard_errors": {}, "definitions": {"valence_offset_eV": "The film's valence edge less the substrate's.", "conduction_offset_eV": "The film's conduction edge less the substrate's.", "work_of_separation_J_per_m2": "The energy to part the interface into two relaxed slabs, with the film still strained.", "shortest_distance_across_A": "The shortest distance between an atom of the substrate and one of the film.", "interface_dipole_eV": "How far joining raises the film's levels against the substrate's, from where a common vacuum level puts them."}, "search": ["the learned potential PET-MAD, with D3's dispersion, relaxed 32 placings, and has a work of separation of 0.37 J/m² for this one", "KO ends, before relaxing and in one cell of its face, in K, KO at 0.7 Å, O₂ at 1.3 Å, KO at 1.9 Å", "SrF₂ ends, before relaxing and in one cell of its face, in F, Sr at 0.8 Å, F at 1.7 Å"], "other_endings": [], "bonding": "shortest distance across 2.64 Å (F–K, the film's atom first); contacts within 1.17 times their covalent radii and 0.7 Å of both atoms' shortest: F–K 4.3 per nm² at 2.64–3.01 Å, Sr–K 0.9 per nm² at 3.79 Å", "structure": {"cell_A": [[-0.175, 8.017, 0.0], [-14.401, 0.0, 0.0], [0.0, 0.0, 51.84]], "symbols": "K K O O O O K K K K O O O O K K K K O O O O K K K K O O O O K K K K O O O O K K K K O O O O K K K K O O O O K K K K O O O O K K K K O O O O K K K K O O O O K K K K O O O O K K K K O O O O K K K K O O O O K K K K O O O O K K K K O O O O K K F Sr F F Sr F F Sr F F Sr F F Sr F F Sr F F Sr F F Sr F F Sr F F Sr F F Sr F F Sr F F Sr F F Sr F F Sr F F Sr F F Sr F F Sr F F Sr F F Sr F F Sr F F Sr F F Sr F F Sr F F Sr F F Sr F F Sr F F Sr F F Sr F F Sr F F Sr F F Sr F F Sr F F Sr F F Sr F F Sr F F Sr F F Sr F F Sr F F Sr F F Sr F F Sr F F Sr F F Sr F F Sr F F Sr F F Sr F F Sr F", "substrate_atoms": 120, "positions_from_the_learned_potential_A": [[-5.79, 3.9, 6.68], [-7.41, 7.41, 7.19], [-8.18, 4.81, 7.23], [-5.77, 1.53, 7.82], [-4.89, 0.32, 7.97], [-7.33, 5.03, 8.46], [-8.18, 2.44, 8.49], [-4.9, 5.98, 9.18], [-5.69, 1.01, 10.41], [-7.26, 4.49, 11.1], [-8.08, 1.94, 11.1], [-5.77, 6.65, 11.63], [-9.68, 5.43, 11.78], [-7.2, 2.13, 12.31], [-8.18, 7.58, 12.31], [-9.59, 3.06, 13.01], [-5.69, 6.15, 14.24], [-7.1, 1.62, 14.93], [-8.08, 7.08, 14.94], [-5.59, 3.78, 15.47], [-9.51, 2.56, 15.62], [-7.2, 7.28, 16.15], [-8.0, 4.71, 16.16], [-9.41, 0.18, 16.85], [-5.51, 3.28, 18.08], [-7.1, 6.77, 18.78], [-7.9, 4.2, 18.78], [-5.42, 0.91, 19.31], [-9.52, 7.71, 19.43], [-7.02, 4.41, 19.97], [-7.85, 1.85, 20.04], [-9.39, 5.35, 20.7], [-5.42, 0.33, 21.94], [-6.92, 3.91, 22.63], [-7.81, 1.25, 22.63], [-5.4, 6.06, 23.08], [-9.29, 4.79, 23.22], [-6.92, 1.51, 23.82], [-7.9, 6.93, 24.1], [-9.28, 2.4, 24.49], [-0.99, 3.9, 6.68], [-2.61, 7.41, 7.19], [-3.38, 4.81, 7.23], [-0.97, 1.53, 7.82], [-0.09, 0.32, 7.97], [-2.53, 5.03, 8.46], [-3.38, 2.44, 8.49], [-14.5, 5.98, 9.18], [-0.89, 1.01, 10.41], [-2.46, 4.49, 11.1], [-3.28, 1.94, 11.1], [-0.97, 6.65, 11.63], [-4.88, 5.43, 11.78], [-2.4, 2.13, 12.31], [-3.38, 7.58, 12.31], [-4.79, 3.06, 13.01], [-0.89, 6.15, 14.24], [-2.3, 1.62, 14.93], [-3.28, 7.08, 14.94], [-0.79, 3.78, 15.47], [-4.71, 2.56, 15.62], [-2.4, 7.28, 16.15], [-3.2, 4.71, 16.16], [-4.61, 0.18, 16.85], [-0.71, 3.28, 18.08], [-2.3, 6.77, 18.78], [-3.1, 4.2, 18.78], [-0.62, 0.91, 19.31], [-4.72, 7.71, 19.43], [-2.21, 4.41, 19.97], [-3.05, 1.85, 20.04], [-4.58, 5.33, 20.71], [-0.62, 0.31, 21.94], [-2.14, 3.93, 22.71], [-3.02, 1.31, 22.62], [-0.57, 6.02, 23.13], [-4.54, 4.86, 23.29], [-2.13, 1.55, 23.81], [-3.06, 7.03, 24.1], [-4.56, 2.49, 24.44], [-10.59, 3.9, 6.68], [-12.21, 7.41, 7.19], [-12.99, 4.81, 7.23], [-10.57, 1.53, 7.82], [-9.69, 0.32, 7.97], [-12.13, 5.03, 8.46], [-12.98, 2.44, 8.49], [-9.7, 5.98, 9.18], [-10.49, 1.01, 10.41], [-12.06, 4.49, 11.1], [-12.88, 1.94, 11.1], [-10.57, 6.65, 11.63], [-14.48, 5.43, 11.78], [-12.0, 2.13, 12.31], [-12.98, 7.58, 12.31], [-14.39, 3.06, 13.01], [-10.49, 6.15, 14.24], [-11.9, 1.62, 14.93], [-12.88, 7.08, 14.94], [-10.39, 3.78, 15.47], [-14.31, 2.56, 15.62], [-12.0, 7.28, 16.15], [-12.8, 4.71, 16.16], [-14.21, 0.18, 16.85], [-10.31, 3.28, 18.08], [-11.9, 6.77, 18.78], [-12.7, 4.2, 18.78], [-10.22, 0.91, 19.31], [-14.32, 7.71, 19.44], [-11.82, 4.4, 19.97], [-12.64, 1.84, 20.03], [-14.2, 5.31, 20.73], [-10.2, 0.29, 21.94], [-11.69, 3.87, 22.63], [-12.58, 1.23, 22.61], [-10.21, 5.97, 23.19], [-14.14, 4.78, 23.3], [-11.66, 1.49, 23.77], [-12.65, 6.89, 24.1], [-14.07, 2.38, 24.41], [-10.61, 1.99, 45.16], [-9.45, 4.0, 44.34], [-8.19, 2.01, 43.5], [-9.48, 3.98, 41.87], [-8.22, 1.99, 41.02], [-10.6, 2.0, 40.19], [-8.23, 1.98, 38.52], [-10.62, 1.99, 37.68], [-9.45, 4.01, 36.85], [-10.63, 1.98, 35.18], [-9.46, 4.0, 34.34], [-8.2, 2.0, 33.51], [-9.48, 3.98, 31.84], [-8.21, 1.99, 31.05], [-10.61, 2.0, 30.15], [-8.25, 1.98, 28.5], [-10.67, 1.97, 27.74], [-9.45, 3.92, 26.79], [-7.14, 8.0, 45.16], [-5.81, 2.0, 44.34], [-4.55, 0.0, 43.5], [-5.83, 1.98, 41.87], [-4.75, 8.0, 41.02], [-7.13, 8.01, 40.19], [-4.76, 7.99, 38.52], [-7.15, 8.0, 37.68], [-5.8, 2.0, 36.85], [-7.16, 7.99, 35.18], [-5.82, 1.99, 34.34], [-4.73, 8.01, 33.51], [-5.83, 1.98, 31.84], [-4.75, 8.0, 31.06], [-6.96, 0.0, 30.14], [-4.76, 7.99, 28.53], [-6.95, 0.02, 27.71], [-5.73, 2.03, 26.83], [-10.7, 6.0, 45.16], [-9.54, 8.01, 44.34], [-8.28, 6.01, 43.5], [-9.56, 7.99, 41.87], [-8.31, 6.0, 41.02], [-10.69, 6.01, 40.19], [-8.32, 5.99, 38.52], [-10.7, 6.0, 37.68], [-9.53, 8.01, 36.85], [-10.72, 5.99, 35.18], [-9.55, 8.0, 34.34], [-8.29, 6.01, 33.51], [-9.56, 7.99, 31.84], [-8.31, 6.0, 31.04], [-10.68, 6.01, 30.11], [-8.34, 6.01, 28.47], [-10.68, 6.0, 27.65], [-9.34, 0.03, 26.71], [-7.05, 3.99, 45.16], [-5.89, 6.0, 44.34], [-4.63, 4.01, 43.5], [-5.92, 5.99, 41.87], [-4.66, 4.0, 41.02], [-7.05, 4.01, 40.19], [-4.68, 3.98, 38.52], [-7.06, 4.0, 37.68], [-5.89, 6.01, 36.85], [-7.08, 3.98, 35.18], [-5.9, 6.0, 34.34], [-4.65, 4.01, 33.51], [-5.92, 5.99, 31.84], [-4.66, 3.99, 31.06], [-7.06, 4.01, 30.15], [-4.68, 3.96, 28.54], [-7.06, 4.0, 27.73], [-5.94, 6.02, 26.84], [-3.41, 1.99, 45.16], [-2.25, 4.0, 44.34], [-0.99, 2.01, 43.5], [-2.28, 3.98, 41.87], [-1.02, 1.99, 41.02], [-3.4, 2.0, 40.19], [-1.03, 1.98, 38.52], [-3.42, 1.99, 37.68], [-2.25, 4.01, 36.85], [-3.43, 1.98, 35.18], [-2.26, 4.0, 34.34], [-1.0, 2.0, 33.51], [-2.28, 3.98, 31.84], [-1.01, 2.0, 31.07], [-3.39, 2.0, 30.18], [-1.03, 1.98, 28.53], [-3.37, 1.97, 27.77], [-2.28, 3.98, 26.82], [-14.34, 8.0, 45.16], [-13.01, 2.0, 44.34], [-11.75, 0.0, 43.5], [-13.03, 1.98, 41.87], [-11.95, 8.0, 41.02], [-14.33, 8.01, 40.19], [-11.96, 7.99, 38.52], [-14.35, 8.0, 37.68], [-13.0, 2.0, 36.85], [-14.36, 7.99, 35.18], [-13.02, 1.99, 34.34], [-11.93, 8.01, 33.51], [-13.03, 1.98, 31.84], [-11.94, 7.99, 31.05], [-14.33, 8.01, 30.17], [-11.97, 7.97, 28.49], [-14.39, 7.99, 27.76], [-13.12, 2.0, 26.85], [-3.5, 6.0, 45.16], [-2.34, 8.01, 44.34], [-1.08, 6.01, 43.5], [-2.36, 7.99, 41.87], [-1.11, 6.0, 41.02], [-3.49, 6.01, 40.19], [-1.12, 5.99, 38.52], [-3.5, 6.0, 37.68], [-2.33, 8.01, 36.85], [-3.52, 5.99, 35.18], [-2.35, 8.0, 34.34], [-1.09, 6.01, 33.51], [-2.36, 7.99, 31.84], [-1.11, 6.0, 31.06], [-3.49, 6.0, 30.17], [-1.14, 5.98, 28.53], [-3.54, 5.96, 27.75], [-2.38, 7.94, 26.82], [-14.25, 3.99, 45.16], [-13.09, 6.0, 44.34], [-11.84, 4.01, 43.5], [-13.12, 5.99, 41.87], [-11.86, 4.0, 41.02], [-14.25, 4.01, 40.19], [-11.88, 3.98, 38.52], [-14.26, 4.0, 37.68], [-13.09, 6.01, 36.85], [-14.28, 3.98, 35.18], [-13.11, 6.0, 34.34], [-11.85, 4.01, 33.51], [-13.12, 5.99, 31.84], [-11.86, 4.0, 31.05], [-14.24, 4.01, 30.15], [-11.89, 4.0, 28.47], [-14.28, 4.05, 27.73], [-13.1, 6.06, 26.76]], "relaxed_positions_A": [[-5.79, 3.9, 6.68], [-7.41, 7.41, 7.19], [-8.18, 4.81, 7.23], [-5.77, 1.53, 7.82], [-4.89, 0.32, 7.97], [-7.33, 5.03, 8.46], [-8.18, 2.44, 8.49], [-4.9, 5.98, 9.18], [-5.69, 1.01, 10.41], [-7.26, 4.49, 11.1], [-8.08, 1.94, 11.1], [-5.77, 6.65, 11.63], [-9.68, 5.43, 11.78], [-7.2, 2.13, 12.31], [-8.18, 7.58, 12.31], [-9.59, 3.06, 13.01], [-5.69, 6.15, 14.24], [-7.1, 1.62, 14.93], [-8.08, 7.08, 14.94], [-5.59, 3.78, 15.47], [-9.51, 2.56, 15.62], [-7.2, 7.28, 16.15], [-8.0, 4.71, 16.16], [-9.41, 0.18, 16.85], [-5.51, 3.28, 18.08], [-7.1, 6.77, 18.78], [-7.9, 4.2, 18.78], [-5.42, 0.91, 19.31], [-9.52, 7.71, 19.46], [-7.03, 4.41, 19.99], [-7.84, 1.85, 20.0], [-9.41, 5.34, 20.68], [-5.38, 0.37, 21.89], [-6.9, 3.94, 22.58], [-7.76, 1.3, 22.63], [-5.38, 6.11, 23.09], [-9.26, 4.82, 23.22], [-6.91, 1.53, 23.85], [-7.85, 6.95, 23.89], [-9.27, 2.46, 24.35], [-0.99, 3.9, 6.68], [-2.61, 7.41, 7.19], [-3.38, 4.81, 7.23], [-0.97, 1.53, 7.82], [-0.09, 0.32, 7.97], [-2.53, 5.03, 8.46], [-3.38, 2.44, 8.49], [-14.5, 5.98, 9.18], [-0.89, 1.01, 10.41], [-2.46, 4.49, 11.1], [-3.28, 1.94, 11.1], [-0.97, 6.65, 11.63], [-4.88, 5.43, 11.78], [-2.4, 2.13, 12.31], [-3.38, 7.58, 12.31], [-4.79, 3.06, 13.01], [-0.89, 6.15, 14.24], [-2.3, 1.62, 14.93], [-3.28, 7.08, 14.94], [-0.79, 3.78, 15.47], [-4.71, 2.56, 15.62], [-2.4, 7.28, 16.15], [-3.2, 4.71, 16.16], [-4.61, 0.18, 16.85], [-0.71, 3.28, 18.08], [-2.3, 6.77, 18.78], [-3.1, 4.2, 18.78], [-0.62, 0.91, 19.31], [-4.71, 7.71, 19.46], [-2.22, 4.41, 19.98], [-3.04, 1.86, 20.0], [-4.6, 5.34, 20.7], [-0.59, 0.35, 21.9], [-2.13, 3.97, 22.64], [-2.97, 1.34, 22.62], [-0.57, 6.06, 23.16], [-4.55, 4.89, 23.34], [-2.11, 1.59, 23.83], [-3.02, 7.04, 23.9], [-4.54, 2.52, 24.31], [-10.59, 3.9, 6.68], [-12.21, 7.41, 7.19], [-12.99, 4.81, 7.23], [-10.57, 1.53, 7.82], [-9.69, 0.32, 7.97], [-12.13, 5.03, 8.46], [-12.98, 2.44, 8.49], [-9.7, 5.98, 9.18], [-10.49, 1.01, 10.41], [-12.06, 4.49, 11.1], [-12.88, 1.94, 11.1], [-10.57, 6.65, 11.63], [-14.48, 5.43, 11.78], [-12.0, 2.13, 12.31], [-12.98, 7.58, 12.31], [-14.39, 3.06, 13.01], [-10.49, 6.15, 14.24], [-11.9, 1.62, 14.93], [-12.88, 7.08, 14.94], [-10.39, 3.78, 15.47], [-14.31, 2.56, 15.62], [-12.0, 7.28, 16.15], [-12.8, 4.71, 16.16], [-14.21, 0.18, 16.85], [-10.31, 3.28, 18.08], [-11.9, 6.77, 18.78], [-12.7, 4.2, 18.78], [-10.22, 0.91, 19.31], [-14.32, 7.71, 19.46], [-11.83, 4.41, 19.99], [-12.63, 1.84, 19.99], [-14.21, 5.32, 20.71], [-10.17, 0.32, 21.91], [-11.69, 3.9, 22.59], [-12.54, 1.26, 22.62], [-10.22, 5.98, 23.26], [-14.13, 4.82, 23.32], [-11.63, 1.53, 23.8], [-12.62, 6.92, 23.93], [-14.06, 2.41, 24.3], [-10.6, 2.0, 44.93], [-9.45, 4.01, 44.11], [-8.19, 2.02, 43.27], [-9.47, 4.0, 41.64], [-8.21, 2.01, 40.79], [-10.6, 2.02, 39.96], [-8.23, 1.99, 38.29], [-10.61, 2.01, 37.45], [-9.44, 4.02, 36.62], [-10.63, 1.99, 34.95], [-9.46, 4.01, 34.11], [-8.2, 2.02, 33.28], [-9.47, 4.0, 31.61], [-8.21, 2.01, 30.77], [-10.61, 2.01, 29.92], [-8.25, 1.99, 28.3], [-10.69, 1.97, 27.47], [-9.45, 3.93, 26.66], [-7.14, 8.02, 44.93], [-5.8, 2.01, 44.11], [-4.54, 0.02, 43.27], [-5.83, 1.99, 41.64], [-4.75, 8.02, 40.79], [-7.13, 8.03, 39.96], [-4.76, 8.01, 38.29], [-7.14, 8.02, 37.45], [-5.8, 2.02, 36.62], [-7.16, 8.01, 34.95], [-5.81, 2.01, 34.11], [-4.73, 8.03, 33.28], [-5.83, 1.99, 31.61], [-4.75, 8.01, 30.78], [-6.96, 0.02, 29.91], [-4.76, 8.0, 28.32], [-6.95, 0.05, 27.43], [-5.71, 2.04, 26.7], [-10.69, 6.01, 44.93], [-9.53, 8.02, 44.11], [-8.27, 6.03, 43.27], [-9.56, 8.01, 41.64], [-8.3, 6.01, 40.79], [-10.68, 6.02, 39.96], [-8.31, 6.0, 38.29], [-10.7, 6.01, 37.45], [-9.53, 8.03, 36.62], [-10.71, 6.0, 34.95], [-9.54, 8.02, 34.11], [-8.28, 6.02, 33.28], [-9.56, 8.01, 31.61], [-8.3, 6.02, 30.75], [-10.68, 6.02, 29.89], [-8.33, 6.02, 28.27], [-10.67, 6.0, 27.37], [-9.35, 0.05, 26.59], [-7.05, 4.01, 44.93], [-5.89, 6.02, 44.11], [-4.63, 4.02, 43.27], [-5.91, 6.0, 41.64], [-4.66, 4.01, 40.79], [-7.04, 4.02, 39.96], [-4.67, 4.0, 38.29], [-7.06, 4.01, 37.45], [-5.88, 6.02, 36.62], [-7.07, 4.0, 34.95], [-5.9, 6.01, 34.11], [-4.64, 4.02, 33.28], [-5.91, 6.0, 31.61], [-4.66, 4.0, 30.78], [-7.05, 4.03, 29.92], [-4.68, 3.97, 28.34], [-7.05, 4.01, 27.46], [-5.93, 6.03, 26.71], [-3.4, 2.0, 44.93], [-2.24, 4.01, 44.11], [-0.99, 2.02, 43.27], [-2.27, 4.0, 41.64], [-1.01, 2.01, 40.79], [-3.4, 2.02, 39.96], [-1.03, 1.99, 38.29], [-3.41, 2.01, 37.45], [-2.24, 4.02, 36.62], [-3.43, 1.99, 34.95], [-2.26, 4.01, 34.11], [-1.0, 2.02, 33.28], [-2.27, 4.0, 31.61], [-1.0, 2.01, 30.79], [-3.38, 2.01, 29.96], [-1.02, 1.99, 28.33], [-3.35, 1.96, 27.51], [-2.26, 4.0, 26.7], [-14.34, 8.02, 44.93], [-13.0, 2.01, 44.11], [-11.74, 0.02, 43.27], [-13.03, 1.99, 41.64], [-11.95, 8.02, 40.79], [-14.33, 8.03, 39.96], [-11.96, 8.01, 38.29], [-14.34, 8.02, 37.45], [-13.0, 2.02, 36.62], [-14.36, 8.01, 34.95], [-13.01, 2.01, 34.11], [-11.93, 8.03, 33.28], [-13.03, 1.99, 31.61], [-11.94, 8.01, 30.77], [-14.33, 8.02, 29.94], [-11.97, 7.97, 28.3], [-14.39, 7.99, 27.5], [-13.11, 2.03, 26.73], [-3.49, 6.01, 44.93], [-2.33, 8.02, 44.11], [-1.07, 6.03, 43.27], [-2.36, 8.01, 41.64], [-1.1, 6.01, 40.79], [-3.48, 6.02, 39.96], [-1.11, 6.0, 38.29], [-3.5, 6.01, 37.45], [-2.33, 8.03, 36.62], [-3.51, 6.0, 34.95], [-2.34, 8.02, 34.11], [-1.08, 6.02, 33.28], [-2.36, 8.01, 31.61], [-1.11, 6.01, 30.79], [-3.49, 6.02, 29.94], [-1.14, 6.0, 28.34], [-3.55, 5.96, 27.49], [-2.36, 7.94, 26.7], [-14.25, 4.01, 44.93], [-13.09, 6.02, 44.11], [-11.83, 4.02, 43.27], [-13.12, 6.0, 41.64], [-11.86, 4.01, 40.79], [-14.24, 4.02, 39.96], [-11.87, 4.0, 38.29], [-14.26, 4.01, 37.45], [-13.08, 6.02, 36.62], [-14.27, 4.0, 34.95], [-13.1, 6.01, 34.11], [-11.84, 4.02, 33.28], [-13.12, 6.0, 31.61], [-11.85, 4.02, 30.76], [-14.24, 4.03, 29.94], [-11.88, 4.02, 28.28], [-14.28, 4.07, 27.48], [-13.09, 6.07, 26.63]], "largest_force_eV_per_A": 0.062}, "run_times": ["structure search with the learned potential PET-MAD and D3 (264 atoms): 347 s on 16 vCPUs (Intel Xeon).", "r²SCAN+rVV10 potentials and edges of a bulk crystal in our DFT code, 2 runs (3 to 8 atoms): 4 to 8 s each on 16 vCPUs (AMD EPYC, Intel Xeon).", "HSE06 band edges of a bulk crystal in our DFT code, 2 runs (3 to 8 atoms): 7 to 9 s each on 16 vCPUs (AMD EPYC, Intel Xeon).", "r²SCAN+rVV10 relaxation of a slab in our DFT code, 3 runs (120 to 264 atoms): 73 to 1,879 s each on 16 vCPUs (AMD EPYC).", "r²SCAN+rVV10 single point of a slab in our DFT code (264 atoms): 246 s on 60 vCPUs (AMD EPYC).", "r²SCAN+rVV10 single point of a slab in our DFT code, 2 runs (120 to 144 atoms): 89 to 138 s each on 16 vCPUs (AMD EPYC, Intel Xeon)."]}